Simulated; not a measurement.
{"material": "Pm-3m TiRe(100) on P4/mmm K₂PdCl₄(001)", "family": "metals on semiconductors and insulators", "design": {"substrate": "K2PdCl4", "film": "TiRe", "fit": 1}, "method": "One abrupt interface between two stoichiometric slabs in vacuum, at 0 K, with the film strained to the substrate. Each crystal was relaxed beforehand in r²SCAN+rVV10 in VASP. The learned potential PET-MAD ranked its faces and endings, and with D3 chose the arrangement, and but for a ferromagnet set the film's thinning and inner displacements and each slab's far face, which DFT holds as they are. r²SCAN+rVV10 in our DFT code (PAW, 480 eV, dipole correction) relaxed up to 6 Å on each side of the interface, and the same atoms of each slab alone, for up to three pairs of endings. The values are those of the pair with the highest work of separation less what its two cuts cost in the potential. Band edges are those of the unstrained bulk crystals in HSE06, plus any spin–orbit shift from r²SCAN in VASP, lined up by the atoms' potentials in each slab's middle, and followed to the interface along any field there.", "check_against_measurements": {"summary": "The barriers were compared with published measurements on 249 pairs, whatever face was measured and with a pair's two barriers related by its measured gap, and were 0.45 eV off for electrons and 0.53 for holes (root mean square), with the largest misses on wide gaps. Their differences between two substrates under one metal beat predicting none, though for electrons only narrowly without the gaps of over 5 eV, but those between two metals on one substrate didn't: they were 0.44 eV off against 0.38, though 70% of those measured at 0.2 eV or more had the right sign. The works were compared with those of 62 pairs, mostly from liquid drops on ceramics or glass and then raised by 28% (the median by which the solid metals' calculated surface energies exceed their liquids' measured surface tensions), and were 0.76 J/m² too high on average, most of all on nitrides, SiC and diamond, and their differences were worse than predicting none (1.04 against 0.54 J/m²). The dipole is unchecked. Where two metals' barriers were calculated to differ by 0.65 eV or more, the measured difference was typically a third of that, so a ranking of metals is the calculation's, and may not hold in real contacts. The 25 electron barriers that were calculated at 0.6 eV or less, with 1.5 eV or more for holes, were 0.5 eV too low on average. About a fifth of the library was added after this comparison: most of its magnets, ordered alloys and semimetals, every crystal of over 24 atoms, and those with Pr, Nd or a noble gas. Eleven electron barriers with those metals, seven of them Cr's, were then 0.77 eV off, or 0.43 without Cr on BN, which was 2.2 eV too low. Three more were stopped unfinished.", "properties": {"electron barrier": {"bar": "missed, with an error in a change of substrate of 0.63 eV, against a bar of 0.40 and 1.31 for predicting no change", "least_change_taken_as_resolved": "0.65 eV"}, "hole barrier": {"bar": "missed, with an error in a change of substrate of 0.80 eV, against a bar of 0.40 and 1.71 for predicting no change", "least_change_taken_as_resolved": "0.8 eV"}}, "failed": {"a barrier's change between two metals on one substrate": "an error of 0.44 eV, against a bar of 0.40 and 0.38 for predicting no change", "work of separation": "an error in a change of 1.04 J/m², against a bar of 0.45 and 0.54 for predicting no change"}}, "warnings": ["Nothing tests whether the two crystals would react, or whether this interface could be grown. Other faces, endings or oxygen contents can give very different values."], "caution": "Some of these results are doubtful; see the notes after them.", "substrate": {"formula": "K2PdCl4", "space_group": "P4/mmm", "lattice_lengths_A": [7.004, 7.004, 4.011], "face": "(001)", "cells_in_the_ending": 1, "outer_planes_before_relaxing": "K, PdCl₄ at 2.0 Å", "hse06_gap_eV": 3.05, "spin_orbit_coupling_included": true, "bare_ionisation_energy_eV": 5.33, "bare_electron_affinity_eV": 2.28}, "film": {"formula": "TiRe", "space_group": "Pm-3m", "lattice_lengths_A": [3.097, 3.097, 3.097], "face": "(100)", "cells_in_the_ending": 1, "outer_planes_before_relaxing": "Re, Ti at 1.5 Å", "bare_work_function_eV": 4.71}, "fit": "5 cells of TiRe(100) on 1 of K₂PdCl₄(001), with [02-1] along [100], in 49.1 Å² and 75 atoms; the film is strained by +1.1% and +1.1% in the plane and −1.2% along its normal", "values": {"electron_barrier_eV": 0.34, "hole_barrier_eV": 2.71, "work_of_separation_J_per_m2": 1.97, "shortest_distance_across_A": 2.42, "interface_dipole_eV": 2.09}, "standard_errors": {"electron_barrier_eV": 0.2, "hole_barrier_eV": 0.2}, "definitions": {"electron_barrier_eV": "The substrate's conduction edge less the Fermi level.", "hole_barrier_eV": "The Fermi level less the substrate's valence edge.", "work_of_separation_J_per_m2": "The energy to part the interface into two relaxed slabs, with the film still strained.", "shortest_distance_across_A": "The shortest distance between an atom of the substrate and one of the film.", "interface_dipole_eV": "How far joining raises the film's levels against the substrate's, from where a common vacuum level puts them.", "standard_errors": "Rough allowances for tied endings, a field in a slab or charge in r²SCAN's bands. They aren't statistical, and leave out the method's own error."}, "search": ["the learned potential PET-MAD, with D3's dispersion, relaxed 32 placings of 2 pairs of endings, and has a work of separation of 1.98 J/m² for this one", "K₂PdCl₄ ends, before relaxing and in one cell of its face, in K, PdCl₄ at 2.0 Å", "TiRe ends, before relaxing and in one cell of its face, in Re, Ti at 1.5 Å"], "other_endings": [], "bonding": "shortest distance across 2.42 Å (Re–Cl, the film's atom first); contacts within 1.17 times their covalent radii and 0.7 Å of both atoms' shortest: Re–Cl 8.2 per nm² at 2.42–2.57 Å, Re–Pd 8.2 per nm² at 2.58–2.80 Å, Ti–Pd 2.0 per nm² at 2.89 Å", "structure": {"cell_A": [[7.004, 0.0, 0.0], [0.0, 7.004, 0.0], [0.0, 0.0, 44.8]], "symbols": "K Pd Cl Cl Cl Cl K K Pd Cl Cl Cl Cl K K Pd Cl Cl Cl Cl K K Pd Cl Cl Cl Cl K K Pd Cl Cl Cl Cl K Ti Re Ti Re Ti Re Ti Re Ti Re Ti Re Ti Re Ti Re Ti Re Ti Re Ti Re Ti Re Ti Re Ti Re Ti Re Ti Re Ti Re Ti Re Ti Re Ti Re", "substrate_atoms": 35, "positions_from_the_learned_potential_A": [[0.01, 3.5, 6.79], [7.0, 7.0, 8.53], [5.36, 5.36, 8.49], [1.64, 1.63, 8.5], [1.64, 5.36, 8.51], [5.36, 1.63, 8.48], [7.0, 3.5, 10.56], [3.5, 0.0, 10.46], [0.0, 0.0, 12.53], [5.37, 5.37, 12.53], [1.64, 1.64, 12.53], [1.64, 5.37, 12.53], [5.37, 1.64, 12.53], [0.0, 3.5, 14.54], [3.5, 0.0, 14.54], [0.0, 0.0, 16.54], [5.37, 5.37, 16.54], [1.64, 1.64, 16.54], [1.64, 5.37, 16.54], [5.37, 1.64, 16.54], [0.0, 3.5, 18.55], [3.5, 0.0, 18.55], [0.0, 0.0, 20.55], [5.37, 5.37, 20.55], [1.64, 1.64, 20.55], [1.64, 5.37, 20.55], [5.37, 1.64, 20.55], [6.74, 3.36, 22.53], [3.67, 0.09, 22.38], [5.37, 0.23, 26.04], [4.26, 4.76, 24.71], [6.27, 0.64, 23.84], [0.28, 3.43, 25.78], [2.71, 1.44, 24.99], [1.45, 5.85, 24.52], [5.2, 0.53, 38.01], [4.5, 5.43, 36.67], [5.2, 0.53, 35.03], [4.5, 5.43, 33.52], [5.21, 0.53, 31.99], [4.5, 5.47, 30.46], [5.17, 0.49, 28.89], [4.26, 4.89, 27.15], [6.6, 4.73, 38.01], [5.9, 2.63, 36.67], [6.6, 4.73, 35.03], [5.9, 2.63, 33.52], [6.61, 4.73, 31.99], [5.93, 2.62, 30.45], [6.58, 4.78, 28.9], [5.48, 2.71, 27.38], [2.4, 6.13, 38.01], [1.7, 4.03, 36.67], [2.4, 6.13, 35.03], [1.7, 4.03, 33.52], [2.39, 6.13, 31.99], [1.66, 4.04, 30.45], [2.45, 6.16, 28.89], [2.0, 3.99, 27.46], [3.8, 3.33, 38.01], [3.1, 1.23, 36.67], [3.8, 3.33, 35.03], [3.1, 1.23, 33.52], [3.8, 3.33, 32.05], [3.1, 1.2, 30.47], [3.79, 3.32, 29.24], [3.2, 1.66, 27.3], [1.0, 1.93, 38.01], [0.3, 6.83, 36.67], [1.0, 1.93, 35.03], [0.3, 6.83, 33.52], [0.99, 1.93, 31.99], [0.31, 6.83, 30.42], [1.0, 1.9, 28.92], [0.34, 6.84, 27.61]], "relaxed_positions_A": [[0.01, 3.5, 6.79], [7.0, 7.0, 8.53], [5.36, 5.36, 8.49], [1.64, 1.63, 8.5], [1.64, 5.36, 8.51], [5.36, 1.63, 8.48], [7.0, 3.5, 10.56], [3.5, 0.0, 10.46], [0.0, 0.0, 12.53], [5.37, 5.37, 12.53], [1.64, 1.64, 12.53], [1.64, 5.37, 12.53], [5.37, 1.64, 12.53], [0.0, 3.5, 14.54], [3.5, 0.0, 14.54], [0.0, 0.0, 16.54], [5.37, 5.37, 16.54], [1.64, 1.64, 16.54], [1.64, 5.37, 16.54], [5.37, 1.64, 16.54], [0.0, 3.5, 18.55], [3.5, 0.0, 18.55], [0.0, 0.0, 20.55], [5.37, 5.37, 20.55], [1.64, 1.64, 20.55], [1.64, 5.37, 20.55], [5.37, 1.64, 20.55], [6.72, 3.36, 22.58], [3.71, 0.09, 22.4], [5.19, 0.23, 26.02], [4.34, 4.91, 24.79], [6.34, 0.66, 23.84], [0.24, 3.4, 25.82], [2.8, 1.43, 24.99], [1.46, 5.8, 24.48], [5.16, 0.51, 38.03], [4.46, 5.41, 36.69], [5.16, 0.51, 35.06], [4.46, 5.41, 33.55], [5.16, 0.51, 32.01], [4.46, 5.42, 30.46], [5.13, 0.42, 28.91], [4.23, 4.91, 27.27], [6.56, 4.71, 38.03], [5.86, 2.61, 36.69], [6.56, 4.72, 35.06], [5.86, 2.61, 33.55], [6.56, 4.71, 32.0], [5.88, 2.59, 30.44], [6.56, 4.79, 28.91], [5.45, 2.59, 27.47], [2.36, 6.11, 38.03], [1.66, 4.01, 36.69], [2.36, 6.12, 35.06], [1.66, 4.01, 33.55], [2.36, 6.12, 32.02], [1.62, 4.04, 30.45], [2.37, 6.18, 28.93], [1.97, 4.06, 27.51], [3.76, 3.31, 38.03], [3.06, 1.21, 36.69], [3.76, 3.32, 35.06], [3.06, 1.21, 33.55], [3.76, 3.31, 32.07], [3.04, 1.2, 30.48], [3.74, 3.28, 29.21], [3.16, 1.59, 27.38], [0.96, 1.91, 38.03], [0.26, 6.81, 36.69], [0.96, 1.92, 35.06], [0.26, 6.81, 33.55], [0.95, 1.92, 32.01], [0.26, 6.81, 30.47], [0.92, 1.86, 28.92], [0.24, 6.84, 27.54]], "largest_force_eV_per_A": 0.058}, "notes_on_the_results": {"known_limit": "An outer plane is only partly filled on K₂PdCl₄(001) (which keeps K of a plane of K₂). Such a face's bare levels may be far from a real surface's, and so may the line-up where the crystals hardly bond. The crystals have begun to react or mix, which the values include, where atoms have lost at least half of their shortest bonds to their own crystal and are bonded to the other: 1 Cl of K₂PdCl₄ (from Pd to Re). Against measurements of liquid metals on crystals with a gap, this method's works of separation did worse than predicting no change. They are those of ideal, clean faces, and can be many times the measured ones, above all on diamond, SiC and nitrides.", "warnings": ["The Fermi level has reached r²SCAN's own conduction band, whose carriers hold it back, so the barriers are less sure. The edges are read just behind the relaxed atoms.", "The interface has rearranged, moving an atom of K in K₂PdCl₄ by 3.2 Å. The work includes that, and another search could end elsewhere."]}, "run_times": ["structure search with the learned potential PET-MAD and D3 (75 atoms): 223 s on 16 vCPUs (AMD EPYC).", "r²SCAN+rVV10 potentials and edges of a bulk crystal in our DFT code (7 atoms): 6 s on 16 vCPUs (Intel Xeon).", "HSE06 band edges of a bulk crystal in our DFT code (7 atoms): 6 s on 16 vCPUs (AMD EPYC).", "r²SCAN+rVV10 relaxation of a slab in our DFT code, 3 runs (35 to 75 atoms): 18 to 232 s each on 16 vCPUs (AMD EPYC, Intel Xeon).", "r²SCAN+rVV10 single point of a slab in our DFT code, 3 runs (35 to 75 atoms): 41 to 715 s each on 16 vCPUs (AMD EPYC, Intel Xeon)."]}